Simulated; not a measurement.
{"property": "nucleation of a metal on a surface: a small cluster, flat against heaped", "metal": "Ti", "atoms": 4, "substrate": "W(110)", "series": ["Ti clusters on W(110), by the number of atoms", "Clusters of 4 atoms on W(110), by the metal", "Clusters of 4 Ti atoms, by the substrate"], "slab": "The slab was cut from the bulk crystal, and its lowest 48 atoms are held. Its cell has 96 atoms.", "method": "Plane-wave PAW DFT, with a dipole correction, a 3×3 k-mesh and 0.15 eV of Gaussian smearing, from which the energies are extrapolated to none. r²SCAN+rVV10 (cutoff 450 eV) chose the structures. RPBE (420 eV) and PBEsol (420 eV) relaxed those again wherever they give a value, with no wider search. Each of these has its own lattice constant. In the DFT code each final energy had a search for lower electronic states with collinear spins, which doesn't try every magnetic order. There is no spin–orbit, zero-point or thermal term, and no vibrations were calculated. The free atom is in each method's lowest state, which needn't be the real atom's.", "search": "The learned potentials PET-MAD-S v1.6.0 and PET-OMat-S v1.0.0 (with D3) relaxed 216 random, grown and altered starts, and any that split or came within 4.3 Å of its periodic image was dropped. r²SCAN+rVV10 at 450 eV on a 2×2 k-mesh shifted off Γ began to relax 7 of their low structures, and went on with 3, of which 2 had the full settings. A potential also chose some of the relaxations' steps, but every structure here ends on DFT's own forces (at most 0.06 eV/Å, or 0.08 in the other relaxed methods).", "definitions": "A cluster is heaped if an atom sits on top of others, or stands over 1.2 Å above one and clearly further from the slab, so an upright one counts. Any other is called flat, and can be tilted, puckered or even three-dimensional. Either may be a saddle. One under which a bond of the slab has parted counts apart, as reacted. Reactions, alloying and defects weren't searched for. But for their difference, the energies are of the lower of flat and heaped, and a positive binding is a gain.", "known_errors": "This method missed our own marks against measurements. In r²SCAN+rVV10, dimers' binding on metals had a median error of 47% (0.09 eV; always guessing the measured median gives 34%), too strong in 6 of 14, with the right sign in 10 of 11 changes over 0.1 eV. Lone atoms' binding, nearly all on metals, had a median error of 26% (0.53 eV; always guessing the measured median gives 15%), too strong in 21 of 26, with the right sign in 48 of 62 changes over 0.1 eV. Whether the flat cluster of six is the lower gave the observed wetting in 50 of 59 pairs, and wrongly said 'wets' in 9 and 'does not wet' in 0, while guessing that metals alone are wetted gets 50. No nitride, silica or passivated face was among these. A search of twice the effort from another seed, on 25 random pairs of this sort, ended over 0.1 eV lower for 8 of 129 structures and as much higher for 1 (by at most 1.2 eV, or 11% of that one's binding against free atoms). It found 6 forms that the first hadn't, and missed 3. With a denser mesh (and a metal one layer thicker) or a wider sheet, the binding per atom of 12 clusters of four against free atoms moved by at most 0.09 eV (2%). Heaped less flat moved by at most 0.11 eV (10% of its mean size), but for one case whose new search missed the lowest heap, by 2.0 eV.", "energies_eV": {"binding per atom, against lone adatoms": {"r²SCAN+rVV10": 0.16, "RPBE": 0.25, "PBEsol": 0.35}, "binding of the last atom, against a lone adatom": {"r²SCAN+rVV10": 0.31, "RPBE": 0.43, "PBEsol": 0.59}, "energy per atom over the bulk metal": {"r²SCAN+rVV10": -0.43, "RPBE": -0.36, "PBEsol": -0.37}, "binding per atom, against free atoms": {"r²SCAN+rVV10": 5.3, "RPBE": 5.17, "PBEsol": 6.2}, "binding against two clusters, of 2 and 2 atoms": {"r²SCAN+rVV10": 0.58, "RPBE": 0.6, "PBEsol": 0.77}}, "agreement_on_the_sign": {"binding per atom, against lone adatoms": "all 3 methods agree"}, "forms_not_found": {"heaped": "Of the heaped structures that r²SCAN+rVV10 followed, 1 became flat."}, "structures_in_r²SCAN+rVV10": {"surface_cell_ang": [[10.95, -7.74], [7.3, 10.33]], "flat": {"shape": "planar", "raised_atoms": 0, "distances_between_neighbours_ang": [2.83, 2.83, 2.83, 2.83, 3.1], "each_atom's_nearest_in_the_slab_ang": ["W 2.58, W 2.67", "W 2.60, W 2.60, W 2.92", "W 2.58, W 2.67", "W 2.60, W 2.60, W 2.92"], "heights_over_the_clean_slab's_highest_atom_but_H_ang": [2.09, 2.09, 2.09, 2.09], "largest_move_of_a_slab_atom_but_H_ang": 0.07, "bader_charge_e": 2.7, "atoms'_Hirshfeld_moments_muB": [0.0, 1.1, 0.0, -1.1], "moment_of_the_cell_muB": 0.0, "work_function_eV": 3.85, "binding_within_the_cluster_lifted_off_and_frozen_eV": 5.21, "binding_of_that_frozen_cluster_to_the_slab_eV": 16.0, "distance_to_its_periodic_image_ang": 8.7, "atoms_from_its_middle_ang": ["Ti -0.89 -1.26 0.00", "Ti -1.94 1.37 0.00", "Ti 0.89 1.26 0.00", "Ti 1.94 -1.37 0.00"], "nearest_slab_atoms_ang": ["W 0.00 0.00 -2.06", "W 0.88 -2.60 -2.03", "W -2.75 -0.03 -2.03", "W 2.75 0.03 -2.04", "W -0.89 2.60 -2.04", "W 1.85 2.61 -2.09", "W -1.85 -2.61 -2.09", "W -3.64 2.57 -2.04", "W 3.64 -2.58 -2.04"]}}, "lone_adatom": {"binding_against_the_free_atom_eV": {"r²SCAN+rVV10": 5.14, "RPBE": 4.92, "PBEsol": 5.85}, "in_r²SCAN+rVV10": {"each_atom's_nearest_in_the_slab_ang": ["W 2.57, W 2.57, W 2.93, W 2.93"], "heights_over_the_clean_slab's_highest_atom_but_H_ang": [2.0], "largest_move_of_a_slab_atom_but_H_ang": 0.07, "bader_charge_e": 0.85, "atoms'_Hirshfeld_moments_muB": [1.2], "moment_of_the_cell_muB": 1.5, "work_function_eV": 4.42}}, "free_atom's_unpaired_electrons": {"r²SCAN+rVV10": 4.0, "RPBE": 3.7, "PBEsol": 4.0}, "bulk_metal_cohesive_energy_eV": {"r²SCAN+rVV10": 4.87, "RPBE": 4.81, "PBEsol": 5.82}, "clean_slab_in_r²SCAN+rVV10": {"work_function_eV": 4.98}, "other_runs": "Those of the lone adatom, the clean slab and the other references are in this pair's record of two atoms, and each smaller cluster's in its own.", "run_times": ["search for a cluster's structures on the learned potential PET-MAD-S v1.6.0 (100 atoms): 289 s on 8 vCPUs (AMD EPYC).", "search for a cluster's structures on the learned potential PET-OMat-S v1.0.0 (100 atoms): 279 s on 8 vCPUs (AMD EPYC).", "r²SCAN+rVV10 points of a first look at a cluster (first steps chosen on PET-MAD-S v1.6.0, corrected to them), in the DFT code, 5 runs (100 atoms): 817 to 1,840 s each on 16 vCPUs (AMD EPYC, Intel Xeon).", "r²SCAN+rVV10 points of a first look at a cluster (first steps chosen on PET-OMat-S v1.0.0, corrected to them), in the DFT code, 2 runs (100 atoms): 336 to 1,175 s each on 16 vCPUs (AMD EPYC, Intel Xeon).", "r²SCAN+rVV10 points that relax a cluster (first steps chosen on PET-MAD-S v1.6.0, corrected to them), in the DFT code (100 atoms): 5,785 s on 16 vCPUs (Intel Xeon).", "r²SCAN+rVV10 points that relax a cluster, with the search for lower states (first steps chosen on PET-MAD-S v1.6.0, corrected to them), in the DFT code, 2 runs (100 atoms): 4,098 to 6,413 s each on 32 vCPUs (AMD EPYC 9755, Intel Xeon).", "RPBE points that relax a cluster, with the search for lower states (first steps chosen on PET-MAD-S v1.6.0, corrected to them), in the DFT code (100 atoms): 1,576 s on 32 vCPUs (Intel Xeon).", "PBEsol points that relax a cluster, with the search for lower states (first steps chosen on PET-MAD-S v1.6.0, corrected to them), in the DFT code (100 atoms): 630 s on 32 vCPUs (Intel Xeon).", "r²SCAN+rVV10 single points of a cluster lifted off its slab, with the search for lower states, in the DFT code (4 atoms): 699 s on 8 vCPUs (AMD EPYC 9755)."]}